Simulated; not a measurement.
{"property": "segregation of a dopant, solute or vacancy to a planar fault", "host": "GaAs", "host_structure": "zinc-blende", "fault": "intrinsic stacking fault on (1 1 1)", "guest": "C on a site of Ga, at a charge of +1", "series": ["Guests on sites of Ga at the intrinsic stacking fault on (1 1 1) in zinc-blende GaAs"], "definition": "A segregation energy is that of the cell with the guest at a site, less that with it at the reference, 12.7 Å from the fault's middle. A negative one means that the fault binds the guest. The cell has a uniform background of opposite charge, and no free carriers. The record is for this charge alone, which needn't be the stable one. The fault is polar: in r²SCAN an electron's potential energy steps by +0.002 eV across it, as the height rises towards the cation face. So a positive guest lies 0.002 eV higher anywhere below the fault, until free carriers screen the step. Its energies are shifted to count from the crystal on the other side, with the repeated cell's own field taken out. Every method takes r²SCAN's step, so they agree more than they otherwise would. ", "method": "r²SCAN in VASP 6.6.1, with plane waves and PAW, in a fixed periodic cell of 192 sites, in which the faults lie 26 Å apart and the guest 13.9 Å from its images. The learned potential PET-MAD, which knows no charge, relaxed 20 starts, with the guest or its neighbours pushed off each site. r²SCAN relaxed every atom, from each ideal site, shaken and without symmetry. It took the PAW files As, Ga and C, and our own optimiser moved the atoms. Any Bader charges are critic2's, on VASP's grid, and any moments are within the PAW spheres. The plane waves had a cutoff of 500 eV, with Gaussian smearing of 0.01 eV, and energies are taken to zero width. The k-mesh was 2×2×1, shifted off Γ. Each final structure was run with and without spin, unless it had closed shells and a gap of over 0.4 eV, and the lower state kept. HSE06 and PBEsol repeated the main sites as single points on r²SCAN's structures, at 500 and 500 eV. The structures were scaled by 1.002 for PBEsol, which brings the pure host to that functional's own volume. HSE06 began from r²SCAN's spin, at the one k-point (¼, ¼, ¼) and with a coarser grid for the orbitals, and its energies add r²SCAN's change from those to its own mesh and grid. There is no spin–orbit coupling, and no vibration or temperature. Neighbours are listed out to 3.00 Å, or to 1.22 times the nearest one's distance if that is more. The clean fault's and the perfect crystal's values are from smaller cells, with their own meshes and cutoffs. VASP's warning BRMIX is harmless where it comes from starting a charged cell with neutral atoms' densities.", "known_errors": "No segregation energy has been checked against a measurement. Wider or longer cells moved ten guests' energies by 0.003 eV (3%) on average, and at most by 0.019. A search with about three times the starts, and harder shakes, changed one of 32 cases drawn at random by over 0.01 eV: an interstitial H, by 0.08. None of those guests had a lone pair. Any checks and tests that are quoted were made in another program, our DFT code, on like cells. On 33 cases in semiconductors, the two programs' segregation energies differed on average by 0.005 eV (2%) in r²SCAN and 0.004 (2%) in HSE06, and at most by 0.04 of 1.5 eV.", "segregation_energy_on_the_site_nearest_the_fault's_middle_eV": {"r2SCAN": 0.01, "HSE06": 0.002, "PBEsol": -0.002}, "agreement": "Every method is within 0.01 of zero.", "lowest_site_near_the_fault": {"height_ang": 3.7, "segregation_energy_eV": {"r2SCAN": -0.027, "HSE06": -0.03, "PBEsol": -0.028}}, "sites": [{"height_ang": 0.41, "segregation_energy_eV": {"r2SCAN": 0.01, "HSE06": 0.002, "PBEsol": -0.002}, "r2SCAN": {"without_the_guest": {"stacking": "hexagonal", "neighbours_ang": "3 As at 2.459, 1 As at 2.467"}, "neighbours_ang": "3 As at 2.107, 1 As at 2.138", "move_off_the_site_ang": 0.03, "bader_charge_e": -0.8, "gap_on_a_mesh_that_misses_the_band_edges_eV": 1.04}}, {"height_ang": -2.88, "segregation_energy_eV": {"r2SCAN": 0.06, "HSE06": 0.055, "PBEsol": 0.05}, "r2SCAN": {"without_the_guest": {"stacking": "hexagonal", "neighbours_ang": "3 As at 2.458, 1 As at 2.467"}, "neighbours_ang": "3 As at 2.112, 1 As at 2.142", "move_off_the_site_ang": 0.01, "bader_charge_e": -0.8, "gap_on_a_mesh_that_misses_the_band_edges_eV": 1.03}}, {"height_ang": 3.7, "segregation_energy_eV": {"r2SCAN": -0.027, "HSE06": -0.03, "PBEsol": -0.028}, "r2SCAN": {"without_the_guest": {"stacking": "cubic", "neighbours_ang": "4 As at 2.457"}, "neighbours_ang": "4 As at 2.113", "move_off_the_site_ang": 0.01, "bader_charge_e": -0.8, "gap_on_a_mesh_that_misses_the_band_edges_eV": 1.03}}, {"height_ang": 10.25, "segregation_energy_eV": {"r2SCAN": 0.001}, "r2SCAN": {"without_the_guest": {"stacking": "cubic", "neighbours_ang": "4 As at 2.456"}, "neighbours_ang": "2 As at 2.115, 2 As at 2.118", "move_off_the_site_ang": 0.0, "bader_charge_e": -0.8, "gap_on_a_mesh_that_misses_the_band_edges_eV": 0.98}}, {"height_ang": -12.71, "role": "the reference", "stands_at_eV": 0.002, "r2SCAN": {"without_the_guest": {"stacking": "cubic", "neighbours_ang": "4 As at 2.456"}, "neighbours_ang": "2 As at 2.115, 2 As at 2.118", "move_off_the_site_ang": 0.0, "bader_charge_e": -0.8, "gap_on_a_mesh_that_misses_the_band_edges_eV": 0.98}}], "clean_fault_r2SCAN": {"energy_mJ_per_m2": 51.6, "expansion_along_the_normal_ang": 0.034, "volume_for_each_site_ang3": 22.84}, "perfect_crystal_r2SCAN": {"space_group": "F-43m (216)", "unstrained_cell_to_which_the_indices_refer": {"a_ang": 5.672, "b_ang": 5.672, "c_ang": 5.672, "alpha": 90.0, "beta": 90.0, "gamma": 90.0}, "bulk_modulus_at_fixed_shape_and_sites_GPa": 74, "unstrained_gap_on_its_own_denser_mesh_eV": 0.98}, "structures_r2SCAN": {"about": "The atoms are those nearest the guest, in Å from it, with z along the fault's normal.", "cell_ang": [[12.032, -6.947, 0.0], [0.0, 13.893, 0.0], [0.0, 0.0, 26.231]], "at_a_height_of_0.41_ang": ["C 0.000 0.000 0.000", "As -1.720 -0.994 -0.699", "As 0.001 1.989 -0.698", "As 1.722 -0.994 -0.698", "As 0.002 0.000 2.138", "Ga -3.929 0.055 0.049", "Ga 2.013 3.375 0.050", "Ga 3.929 0.054 0.050", "Ga -1.916 -3.431 0.049", "Ga -2.012 3.375 0.050", "Ga -1.935 -1.118 -3.235", "Ga 1.918 -3.431 0.049", "Ga 0.001 2.236 -3.234", "Ga 1.937 -1.118 -3.234", "Ga -1.991 -1.150 3.208", "Ga 0.002 2.302 3.209", "Ga 1.995 -1.151 3.209", "As 0.001 0.000 -4.179"], "at_the_reference": ["C 0.000 0.000 0.000", "As 0.000 0.000 2.113", "As 1.728 0.998 -0.706", "As 0.000 -1.996 -0.706", "As -1.729 0.998 -0.707", "Ga -1.994 -1.151 3.178", "Ga 1.994 -1.151 3.178", "Ga 0.000 2.302 3.178", "Ga 0.000 -2.227 -3.232", "Ga 1.929 1.114 -3.232", "Ga -1.929 1.114 -3.233", "Ga -3.931 -0.043 0.026", "Ga 3.932 -0.043 0.026", "Ga -2.003 -3.383 0.027", "Ga 2.003 -3.384 0.026", "Ga 1.928 3.427 0.026", "Ga -1.929 3.427 0.026"]}, "run_times": ["r²SCAN relaxation of the perfect crystal, in VASP (2 atoms): 119 s on 16 vCPUs (AMD EPYC).", "r²SCAN relaxation of a fault, with single points of it and of the perfect crystal, in VASP, 2 runs (16 to 28 atoms): 490 to 1,175 s each on 32 vCPUs (AMD EPYC).", "a search of a guest's sites and forms on the learned potential PET-MAD (192 atoms): 72 s on 16 vCPUs (Intel Xeon).", "r²SCAN runs of the wide cell without a guest, in VASP, 2 runs (192 atoms): 1,205 to 1,644 s each on 32 vCPUs (AMD EPYC).", "r²SCAN relaxation and single point of a guest at one site, in VASP, 5 runs (192 atoms): 3,179 to 5,979 s each on 32 vCPUs (AMD EPYC, Intel Xeon).", "HSE06 single points on r²SCAN's structures, in VASP, 4 runs (192 atoms): 3,814 to 4,092 s each on 32 vCPUs (AMD EPYC).", "PBEsol search for the perfect crystal's volume, in VASP (2 atoms): 22 s on 16 vCPUs (Intel Xeon).", "PBEsol single points on r²SCAN's structures, in VASP, 4 runs (192 atoms): 396 to 571 s each on 32 vCPUs (AMD EPYC, Intel Xeon)."]}